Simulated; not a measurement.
{"formula": "La5Au2C2", "space_group": "Pbam", "property": "plasma frequency and Fermi velocity", "method": {"name": "r²SCAN", "program": "The DFT code and BoltzTraP2 26.3.1", "known_error": "In our tests on 28 metals, its plasma frequencies missed the measured ones by 13% in the median and were mostly too high, most of all in the magnets Fe and FeSn, at 1.7 and 2.6 times the measured."}, "notes": ["BoltzTraP2 interpolated the bands from 1408 irreducible k-points. The sums over the Fermi surface are at 300 K, without spin–orbit coupling. The plasma frequency is Drude's, unscreened. All electrons are taken to have one mean free path λ, which isn't calculated. Correlations that make electrons heavier are left out.", "These are the figures of the magnetic order that is given, and can change much with that order.", "The remaining notes are on the crystal's structure and ground state.", "r²SCAN can give a metal moments that are too large, or that the real one lacks, and can choose the wrong order."], "caution": "The crystal's structure or ground state is in some doubt; see the notes after the results.", "structure": {"cell": {"a": 8.831, "b": 13.303, "c": 4.035}, "sites": [["La", "2a", 0, 0, 0], ["La", "4g", 0.168, 0.2957, 0], ["La", "4h", 0.1561, 0.5634, 0.5], ["Au", "4h", 0.0444, 0.8266, 0.5], ["C", "4g", 0.0397, 0.4548, 0]], "relaxed_in": "r²SCAN", "starting_structure": "a guess, made by putting other elements into another crystal's structure, and relaxing or resizing it with learned potentials"}, "values": {"plasma_frequency_eV": 1.95, "rms_fermi_velocity_1e5_m_per_s": 2.28, "resistivity_times_mean_free_path_1e-16_ohm_m2": 33.1, "lowest_plasma_frequency_eV": 1.74, "highest_plasma_frequency_eV": 2.1, "resistivity_times_mean_free_path_along_best_axis_1e-16_ohm_m2": 28.7, "resistivity_times_mean_free_path_along_worst_axis_1e-16_ohm_m2": 42.1, "spin_polarisation_of_current_percent": 1}, "ground_state": {"method": "r²SCAN", "program": "dft", "energy_above_hull_meV_per_atom": 0, "magnetic_order": "ferromagnetic", "kind_of_order_is_decided_in_this_method": false}, "notes_on_the_results": {"notes": ["The plasma frequency is 2.10 eV along c, 2.00 along a and 1.74 along b, with a root mean square of 1.95.", "The resistivity times λ is 28.7 × 10⁻¹⁶ Ω m² along c, 31.2 along a and 42.1 along b, with a harmonic mean of 33.1.", "The mean plasma frequency is 1.38 eV for the majority spin and 1.38 eV for the minority spin, which add in squares. In these sums the two spins have 0.36 and 0.38 states per eV and atom, with root-mean-square velocities of 2.32 and 2.23 × 10⁵ m/s. With one relaxation time, the current's spin polarisation is 1%, in favour of the majority spin.", "The remaining notes are on the crystal's structure and ground state.", "The magnetic order is undecided, since the lowest states are too close to rank with confidence."]}, "run_times": {"this_property": ["r²SCAN single point with band energies, 13 runs (18 atoms, 216 k-points, spin-polarised): from 59 s (bands at 40 k-points) to 3.0 min (bands at 320 k-points) on 16 vCPUs (AMD EPYC), summing to 27 min.", "BoltzTraP2, band interpolation and Boltzmann transport, 5 runs (18 atoms, 27 bands): from 3 s (40 irreducible k-points) to 16 s (1,408 irreducible k-points) on 4 vCPUs (AMD EPYC), summing to 31 s.", "Together these used 7.3 vCPU-hours."]}}